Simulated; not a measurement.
{"material": "Fm-3m NaH(100) on P4/nmm WO₃(001)", "family": "junctions of semiconductors and insulators", "design": {"substrate": "WO3", "film": "NaH", "fit": 1}, "method": "One abrupt interface between two stoichiometric slabs in vacuum, at 0 K, with the film strained to the substrate. Indices are on the axes of each space group's standard setting. Each crystal was relaxed beforehand in r²SCAN+rVV10 in VASP. The learned potential PET-MAD ranked its faces and endings, and with D3 chose the arrangement, and but for magnetic metals and some other magnets set the film's thinning and inner displacements and each slab's far face, which DFT holds as they are. r²SCAN+rVV10 in our DFT code (PAW, 480 eV, dipole correction) relaxed up to 6 Å on each side of the interface, and the same atoms of each slab alone, for up to three pairs of endings. The values are those of the pair with the highest work of separation less the cost of its two cuts, which is the potential's less what the bare slabs gain in DFT. Band edges are those of the unstrained bulk crystals in HSE06, plus any spin–orbit shift from r²SCAN in VASP, lined up by the atoms' potentials in each slab's middle, and followed to the interface along any field there.", "check_against_measurements": {"summary": "The valence offsets were compared with published measurements on 103 pairs, whatever face was measured, and the conduction offsets on 40, many of them derived from measured gaps. They were 0.91 and 0.93 eV off (root mean square). Half of the valence offsets were within 0.38 eV, but 19 missed by over 1 eV, and the worst by 3.9 eV. Sorted afterwards, those with a face that is said to be made neutral by a partly filled plane, or with a warning of a field, did no better than predicting no change, and those with a gap of over 6 eV were about 1.2 eV off. The work and the dipole are unchecked. About a fifth of the library was added after this comparison: most of its magnets, ordered alloys and semimetals, every crystal of over 24 atoms, and those with Pr, Nd or a noble gas.", "properties": {"valence offset": {"bar": "missed, with a mean error in a change of 0.92 eV, against a bar of 0.35 and 1.76 for predicting no change", "least_change_taken_as_resolved": "0.95 eV"}, "conduction offset": {"bar": "missed, with a mean error in a change of 0.70 eV, against a bar of 0.35 and 1.42 for predicting no change", "least_change_taken_as_resolved": "0.95 eV"}}}, "known_limit": "Our DFT code often warns that a k-mesh, which is shifted off Γ, lacks the crystal's symmetry. For 107 bulk crystals with that warning, the HSE06 gaps were within 0.1 eV of VASP's. Its effect on the slabs is untested.", "warnings": ["Nothing tests how far the two crystals would react in time, or whether this interface could be grown. Other faces, endings or oxygen contents can give very different values."], "caution": "Some of these results are doubtful; see the notes after them.", "substrate": {"formula": "WO3", "space_group": "P4/nmm", "lattice_lengths_A": [5.302, 5.302, 3.92], "face": "(001)", "cells_in_the_ending": 1, "outer_planes_before_relaxing": "O, WO₄ at 2.0 Å, W at 2.3 Å (the cut goes through a plane of O₂, and leaves it partly filled, with O)", "on_the_relaxed_bare_face": "each element's outermost atom lies at a depth of 0.0 Å for O and 1.7 Å for W", "hse06_gap_eV": 1.66, "r2scan_rvv10_gap_without_spin_orbit_coupling_eV": 0.94, "spin_orbit_coupling_included": true, "bare_ionisation_energy_eV": 8.52, "bare_electron_affinity_eV": 6.85}, "film": {"formula": "NaH", "space_group": "Fm-3m", "lattice_lengths_A": [4.759, 4.759, 4.759], "face": "(100)", "cells_in_the_ending": 1, "outer_planes_before_relaxing": "NaH, NaH at 2.4 Å", "on_the_relaxed_bare_face": "each element's outermost atom lies at a depth of 0.0 Å for H and 0.0 Å for Na", "note": "The lattice lengths are the unstrained crystal's, and the bare levels the strained film's.", "hse06_gap_eV": 4.9, "r2scan_rvv10_gap_without_spin_orbit_coupling_eV": 4.4, "spin_orbit_coupling_included": false, "bare_ionisation_energy_eV": 4.97, "bare_electron_affinity_eV": 0.07}, "fit": "5 cells of NaH(100) on 2 of WO₃(001), with [031] along [110], in 56.2 Å² and 176 atoms; the film is strained by −0.3% and −0.3% in the plane and +0.3% along its normal", "values": {"valence_offset_eV": 1.49, "conduction_offset_eV": 4.73, "work_of_separation_J_per_m2": 0.36, "shortest_distance_across_A": 2.44, "interface_dipole_eV": -2.06, "alignment": "staggered (type II), with the lower conduction edge in WO₃ and the higher valence edge in NaH"}, "standard_errors": {"valence_offset_eV": 0.2, "conduction_offset_eV": 0.2, "interface_dipole_eV": 0.2}, "definitions": {"valence_offset_eV": "The film's valence edge less the substrate's.", "conduction_offset_eV": "The film's conduction edge less the substrate's.", "work_of_separation_J_per_m2": "The energy to part the interface into two relaxed slabs, with the film still strained.", "shortest_distance_across_A": "The shortest distance between an atom of the substrate and one of the film.", "interface_dipole_eV": "How far joining raises the film's levels against the substrate's, from where a common vacuum level puts them.", "standard_errors": "Rough allowances for tied endings, a field in a slab, charge in r²SCAN's bands or a semimetal's gap on the k-mesh. They aren't statistical, and leave out the method's own error."}, "search": ["the learned potential PET-MAD, with D3's dispersion, relaxed 32 placings, and has a work of separation of 0.64 J/m² for this one", "WO₃ ends, before relaxing and in one cell of its face, in O, WO₄ at 2.0 Å, W at 2.3 Å (the cut goes through a plane of O₂, and leaves it partly filled, with O)", "NaH ends, before relaxing and in one cell of its face, in NaH, NaH at 2.4 Å"], "other_endings": [], "bonding": "shortest distance across 2.44 Å (Na–O, the film's atom first); contacts within 1.17 times their covalent radii and 0.7 Å of both atoms' shortest: Na–O 7.1 per nm² at 2.44–2.45 Å", "structure": {"cell_A": [[5.302, 5.302, 0.0], [-5.302, 5.302, 0.0], [0.0, 0.0, 56.0]], "symbols": "O W O O O O W O O W O O O O W O O W O O O O W O O W O O O O W O O W O O O O W O O W O O O O W O O W O O O O W O O W O O O O W O O W O O O O W O O W O O O O W O O W O O O O W O O W O O O O W O Na H Na H Na H Na H Na H Na H Na H Na H Na H Na H Na H Na H Na H Na H Na H Na H Na H Na H Na H Na H Na H Na H Na H Na H Na H Na H Na H Na H Na H Na H Na H Na H Na H Na H Na H Na H Na H Na H Na H Na H", "substrate_atoms": 96, "positions_from_the_learned_potential_A": [[-0.0, 2.65, 6.58], [0.01, 2.65, 8.27], [-1.35, 6.6, 8.55], [-3.95, 6.6, 8.54], [1.35, 4.01, 8.53], [3.94, 4.0, 8.53], [-2.65, 5.3, 8.96], [-0.0, 2.66, 10.59], [-2.65, 5.3, 10.68], [0.0, 2.65, 12.35], [-1.33, 6.63, 12.6], [1.33, 1.33, 12.6], [1.33, 3.98, 12.6], [3.98, 3.98, 12.6], [-2.65, 5.3, 12.86], [0.0, 2.65, 14.51], [-2.65, 5.3, 14.61], [0.0, 2.65, 16.27], [-1.33, 6.63, 16.52], [1.33, 1.33, 16.52], [1.33, 3.98, 16.52], [3.98, 3.98, 16.52], [-2.65, 5.3, 16.78], [0.0, 2.65, 18.43], [-2.65, 5.3, 18.53], [0.0, 2.65, 20.19], [-1.33, 6.63, 20.44], [1.33, 1.33, 20.44], [1.33, 3.98, 20.44], [3.98, 3.98, 20.44], [-2.65, 5.3, 20.7], [0.0, 2.65, 22.35], [-2.65, 5.3, 22.45], [0.0, 2.65, 24.11], [-1.33, 6.63, 24.36], [1.33, 1.33, 24.36], [1.33, 3.98, 24.36], [3.98, 3.98, 24.36], [-2.65, 5.3, 24.68], [-0.01, 2.65, 26.39], [-2.65, 5.31, 26.43], [-0.01, 2.66, 28.1], [-1.3, 6.66, 28.52], [1.3, 1.35, 28.53], [1.31, 3.95, 28.52], [-1.3, 9.26, 28.52], [-2.65, 5.31, 28.78], [-2.65, 5.31, 30.5], [-0.0, 7.95, 6.58], [0.01, 7.96, 8.27], [3.95, 6.6, 8.55], [1.35, 6.6, 8.54], [-3.96, 4.01, 8.53], [-1.36, 4.0, 8.53], [2.66, 5.3, 8.96], [-0.0, 7.96, 10.59], [2.65, 5.3, 10.68], [0.0, 7.95, 12.35], [-1.33, 1.33, 12.6], [1.33, 6.63, 12.6], [1.33, 9.28, 12.6], [-1.33, 3.98, 12.6], [2.65, 5.3, 12.86], [0.0, 7.95, 14.51], [2.65, 5.3, 14.61], [0.0, 7.95, 16.27], [-1.33, 1.33, 16.52], [1.33, 6.63, 16.52], [1.33, 9.28, 16.52], [-1.33, 3.98, 16.52], [2.65, 5.3, 16.78], [0.0, 7.95, 18.43], [2.65, 5.3, 18.53], [0.0, 7.95, 20.19], [-1.33, 1.33, 20.44], [1.33, 6.63, 20.44], [1.33, 9.28, 20.44], [-1.33, 3.98, 20.44], [2.65, 5.3, 20.7], [0.0, 7.95, 22.35], [2.65, 5.3, 22.45], [0.0, 7.95, 24.11], [-1.33, 1.33, 24.36], [1.33, 6.63, 24.36], [1.33, 9.28, 24.36], [-1.33, 3.98, 24.36], [2.65, 5.3, 24.68], [-0.0, 7.95, 26.38], [2.65, 5.3, 26.43], [0.0, 7.95, 28.09], [-1.31, 1.35, 28.53], [1.3, 6.65, 28.52], [1.3, 9.26, 28.52], [-1.3, 3.96, 28.52], [2.66, 5.3, 28.78], [2.65, 5.3, 30.5], [-0.01, 2.65, 49.4], [-1.08, 4.77, 49.42], [-4.25, 5.83, 47.02], [-0.01, 2.66, 47.02], [-0.01, 2.65, 44.64], [2.11, 3.71, 44.64], [-1.07, 4.77, 42.26], [-0.01, 2.65, 42.26], [-0.01, 2.65, 39.87], [3.17, 6.89, 39.87], [-1.07, 4.77, 37.48], [-0.01, 2.65, 37.48], [-0.01, 2.64, 34.91], [-1.09, 4.76, 35.17], [-1.16, 4.79, 32.46], [-0.02, 2.65, 32.51], [-2.13, 6.89, 49.4], [2.1, 3.71, 49.42], [-1.07, 4.77, 47.02], [-2.13, 6.9, 47.02], [-2.14, 6.89, 44.64], [-0.01, 7.95, 44.64], [2.11, 3.71, 42.26], [-2.14, 6.89, 42.26], [-2.14, 6.89, 39.87], [-4.26, 5.83, 39.87], [2.11, 3.71, 37.48], [-2.14, 6.89, 37.48], [-2.15, 6.89, 35.05], [2.09, 3.72, 35.17], [2.13, 3.79, 32.46], [-2.13, 6.99, 32.84], [4.23, 4.77, 49.4], [3.17, 6.89, 49.42], [-0.01, 7.96, 47.02], [4.23, 4.78, 47.02], [4.23, 4.77, 44.64], [-4.26, 5.83, 44.64], [3.17, 6.89, 42.26], [4.23, 4.77, 42.26], [4.23, 4.77, 39.87], [2.11, 3.71, 39.87], [3.17, 6.89, 37.48], [4.23, 4.77, 37.48], [4.23, 4.78, 35.05], [3.18, 6.88, 35.17], [3.14, 6.8, 32.47], [4.33, 4.76, 32.84], [-3.19, 3.71, 49.4], [-4.26, 5.83, 49.42], [3.18, 6.9, 47.02], [-3.19, 3.72, 47.02], [-3.2, 3.71, 44.64], [-1.07, 4.77, 44.64], [-4.26, 5.83, 42.26], [-3.2, 3.71, 42.26], [-3.2, 3.71, 39.87], [-0.01, 7.95, 39.87], [-4.26, 5.83, 37.48], [-3.2, 3.71, 37.48], [-3.18, 3.7, 35.05], [-4.25, 5.85, 35.17], [-4.17, 5.8, 32.46], [-3.2, 3.61, 32.84], [1.05, 5.83, 49.4], [-0.02, 7.95, 49.42], [2.12, 3.71, 47.02], [1.05, 5.84, 47.02], [1.05, 5.83, 44.64], [3.17, 6.89, 44.64], [-0.01, 7.95, 42.26], [1.05, 5.83, 42.26], [1.05, 5.83, 39.87], [-1.07, 4.77, 39.87], [-0.01, 7.95, 37.48], [1.05, 5.83, 37.48], [1.04, 5.81, 35.05], [-0.02, 7.95, 35.21], [-0.02, 7.95, 32.74], [0.95, 5.83, 32.84]], "relaxed_positions_A": [[-0.0, 2.65, 6.58], [0.01, 2.65, 8.27], [-1.35, 6.6, 8.55], [-3.95, 6.6, 8.54], [1.35, 4.01, 8.53], [3.94, 4.0, 8.53], [-2.65, 5.3, 8.96], [-0.0, 2.66, 10.59], [-2.65, 5.3, 10.68], [0.0, 2.65, 12.35], [-1.33, 6.63, 12.6], [1.33, 1.33, 12.6], [1.33, 3.98, 12.6], [3.98, 3.98, 12.6], [-2.65, 5.3, 12.86], [0.0, 2.65, 14.51], [-2.65, 5.3, 14.61], [0.0, 2.65, 16.27], [-1.33, 6.63, 16.52], [1.33, 1.33, 16.52], [1.33, 3.98, 16.52], [3.98, 3.98, 16.52], [-2.65, 5.3, 16.78], [0.0, 2.65, 18.43], [-2.65, 5.3, 18.53], [0.0, 2.65, 20.19], [-1.33, 6.63, 20.44], [1.33, 1.33, 20.44], [1.33, 3.98, 20.44], [3.98, 3.98, 20.44], [-2.65, 5.3, 20.7], [0.0, 2.65, 22.35], [-2.65, 5.3, 22.45], [0.0, 2.65, 24.11], [-1.33, 6.63, 24.36], [1.33, 1.33, 24.36], [1.33, 3.98, 24.36], [3.98, 3.98, 24.36], [-2.65, 5.3, 24.65], [-0.0, 2.65, 26.3], [-2.65, 5.3, 26.4], [-0.0, 2.65, 28.02], [-1.31, 6.66, 28.43], [1.3, 1.34, 28.43], [1.31, 3.95, 28.43], [-1.3, 9.26, 28.43], [-2.65, 5.3, 28.68], [-2.65, 5.3, 30.39], [-0.0, 7.95, 6.58], [0.01, 7.96, 8.27], [3.95, 6.6, 8.55], [1.35, 6.6, 8.54], [-3.96, 4.01, 8.53], [-1.36, 4.0, 8.53], [2.66, 5.3, 8.96], [-0.0, 7.96, 10.59], [2.65, 5.3, 10.68], [0.0, 7.95, 12.35], [-1.33, 1.33, 12.6], [1.33, 6.63, 12.6], [1.33, 9.28, 12.6], [-1.33, 3.98, 12.6], [2.65, 5.3, 12.86], [0.0, 7.95, 14.51], [2.65, 5.3, 14.61], [0.0, 7.95, 16.27], [-1.33, 1.33, 16.52], [1.33, 6.63, 16.52], [1.33, 9.28, 16.52], [-1.33, 3.98, 16.52], [2.65, 5.3, 16.78], [0.0, 7.95, 18.43], [2.65, 5.3, 18.53], [0.0, 7.95, 20.19], [-1.33, 1.33, 20.44], [1.33, 6.63, 20.44], [1.33, 9.28, 20.44], [-1.33, 3.98, 20.44], [2.65, 5.3, 20.7], [0.0, 7.95, 22.35], [2.65, 5.3, 22.45], [0.0, 7.95, 24.11], [-1.33, 1.33, 24.36], [1.33, 6.63, 24.36], [1.33, 9.28, 24.36], [-1.33, 3.98, 24.36], [2.65, 5.3, 24.65], [0.0, 7.95, 26.28], [2.65, 5.3, 26.4], [-0.0, 7.95, 28.0], [-1.31, 1.35, 28.43], [1.3, 6.65, 28.43], [1.31, 9.25, 28.42], [-1.3, 3.96, 28.43], [2.65, 5.3, 28.68], [2.65, 5.3, 30.39], [-0.01, 2.65, 49.13], [-1.07, 4.77, 49.15], [-4.24, 5.84, 46.75], [-0.0, 2.66, 46.75], [-0.01, 2.65, 44.38], [2.11, 3.71, 44.38], [-1.07, 4.77, 41.99], [-0.01, 2.65, 41.99], [-0.01, 2.65, 39.6], [3.17, 6.89, 39.6], [-1.07, 4.77, 37.21], [-0.01, 2.65, 37.21], [-0.01, 2.65, 34.73], [-1.08, 4.74, 34.8], [-1.15, 4.79, 32.25], [-0.01, 2.65, 32.04], [-2.13, 6.89, 49.13], [2.11, 3.71, 49.15], [-1.06, 4.78, 46.75], [-2.13, 6.9, 46.75], [-2.13, 6.89, 44.38], [-0.01, 7.95, 44.38], [2.11, 3.71, 41.99], [-2.13, 6.89, 41.99], [-2.13, 6.89, 39.6], [-4.25, 5.83, 39.6], [2.11, 3.71, 37.21], [-2.13, 6.89, 37.21], [-2.14, 6.9, 34.82], [2.09, 3.72, 34.8], [2.13, 3.8, 32.25], [-2.11, 7.03, 32.53], [4.23, 4.77, 49.13], [3.17, 6.89, 49.15], [0.0, 7.96, 46.75], [4.24, 4.78, 46.75], [4.23, 4.77, 44.38], [-4.25, 5.83, 44.38], [3.17, 6.89, 41.99], [4.23, 4.77, 41.99], [4.23, 4.77, 39.6], [2.11, 3.71, 39.6], [3.17, 6.89, 37.21], [4.23, 4.77, 37.21], [4.25, 4.78, 34.82], [3.2, 6.88, 34.8], [3.15, 6.81, 32.25], [4.37, 4.75, 32.53], [-3.19, 3.71, 49.13], [-4.25, 5.83, 49.15], [3.18, 6.9, 46.75], [-3.19, 3.72, 46.75], [-3.19, 3.71, 44.38], [-1.07, 4.77, 44.38], [-4.25, 5.83, 41.99], [-3.19, 3.71, 41.99], [-3.19, 3.71, 39.6], [-0.01, 7.95, 39.6], [-4.25, 5.83, 37.21], [-3.19, 3.71, 37.21], [-3.18, 3.7, 34.82], [-4.24, 5.86, 34.8], [-4.16, 5.81, 32.25], [-3.21, 3.57, 32.53], [1.05, 5.83, 49.13], [-0.01, 7.95, 49.15], [2.12, 3.72, 46.75], [1.06, 5.84, 46.75], [1.05, 5.83, 44.38], [3.17, 6.89, 44.38], [-0.01, 7.95, 41.99], [1.05, 5.83, 41.99], [1.05, 5.83, 39.6], [-1.07, 4.77, 39.6], [-0.01, 7.95, 37.21], [1.05, 5.83, 37.21], [1.04, 5.82, 34.82], [-0.01, 7.95, 34.89], [-0.01, 7.95, 32.55], [0.92, 5.85, 32.53]], "largest_force_eV_per_A": 0.052}, "notes_on_the_results": {"warnings": ["The slab of WO₃ carries a field, by which its levels are put 0.14 eV lower at the interface than in its middle. The values are less sure for that.", "WO₃'s bare levels, and so the dipole, are those of its partly filled plane, and may be far from a real surface's. So may the line-up, where the crystals hardly bond.", "In r²SCAN's narrower gaps the two crystals' bands overlap, so charge that passes between them may make the offsets too small."]}, "run_times": ["structure search with the learned potential PET-MAD and D3 (176 atoms): 551 s on 16 vCPUs (AMD EPYC).", "r²SCAN+rVV10 potentials and edges of a bulk crystal in our DFT code, 2 runs (2 to 8 atoms): 5 to 8 s each on 16 vCPUs (AMD EPYC, Intel Xeon).", "HSE06 band edges of a bulk crystal in our DFT code, 2 runs (2 to 8 atoms): 4 to 5 s each on 16 vCPUs (AMD EPYC).", "r²SCAN+rVV10 relaxation of a slab in our DFT code, 3 runs (80 to 176 atoms): 17 to 625 s each on 16 vCPUs (AMD EPYC, Intel Xeon).", "r²SCAN+rVV10 single point of a slab in our DFT code, 3 runs (80 to 176 atoms): 46 to 301 s each on 16 vCPUs (AMD EPYC, Intel Xeon)."]}